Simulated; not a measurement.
{"property": "binding of a point defect to a dislocation", "host": "Pt", "host_structure": "fcc", "dislocation": "1/2⟨110⟩ edge dislocation", "burgers_vector": "1/2⟨110⟩, 2.77 Å long", "line": "⟨112⟩", "glide_plane": "{111}", "defect": "Os in place of Pt", "series": ["Substitutes for Pt, and its vacancy, at the 1/2⟨110⟩ edge dislocation in Pt, by defect", "Os in place of Pt at the dislocations of Pt, by dislocation", "Substitutional Os at the 1/2⟨110⟩ edge dislocation in fcc elements, by host"], "definition": "The defect's energy in the perfect crystal less that at its best place found at the core, each over the same cell without it, so that a positive value means attraction. The defect is defined by the atoms added and removed, and may take any shape.", "cell": "A periodic cell of 744 atoms, 9.6 Å long along the line, has two straight dislocations of opposite sign. Each lies 25 Å from the nearest other, and the cell was strained to cancel its mean normal stresses across the line, which leaves shear stresses of up to 0.5 GPa. Like dislocations repeat every 43 Å on a glide plane, which makes a split or spread core narrower than a lone one. One dislocation takes the defect.", "method": "Plane-wave PAW DFT in our DFT code, at 0 K, with no vibrations or spin–orbit coupling. Every run has a cutoff of 330 eV (the middle of its fade, and below the program's default for many elements), with our DFT code's larger frozen core for Pt, and Gaussian smearing of 0.25 eV. PBEsol relaxed the structures, at its own lattice. The values in r²SCAN and RPBE are single points on those, scaled to each one's own volume. Each supercell's energy follows our DFT code's search for lower electronic states, magnetic ones included. The reference is a perfect supercell of 288 atoms with the same length along the line. Forces are under 0.02 eV/Å, with the atoms over 11 Å across the line from the defect held, on a 1×1×2 k-mesh that is shifted by a quarter step. Half-shifted meshes of 2×2×7 and 3×3×7 in the two cells, run from the same moments with no new search, change PBEsol's binding by +0.02 eV, which is added to each method's value. They also decide between places within 0.08 eV.", "search": "At the core the learned potential PET-MAD made 47 relaxations, from unlike sites and from random leaps. DFT relaxed 5 structures: the lowest of those and some sites picked for their strain or bonding. The perfect crystal was searched likewise, with 1 in DFT.", "known_errors": "This kind of calculation narrowly missed its check against measurements. r²SCAN gave 9 of 13 bindings within a factor of 1.5 (median error 18%), while H in Al, N in Fe, O in Ta and Ag in Al were 36 to 70% too weak. Differences between like cases had 13 of 16 signs right, but a median error of 53%, where 50% was allowed. That covers only the hosts Al, Fe, Ni, Cu, Ag, Ta and W. In a test with embedded-atom potentials, this cell bound a vacancy 16% more strongly in Al and 26% more strongly in Cu than a cell over twice as wide. In 5 DFT repeats, a line at least half as long again changed the binding by 0.015 eV (3%) on average. In 11 random cases, a search twice as wide and from another seed changed none by over 0.03 eV (3%). On nine bindings in Al, Cu, Mo and W, eight of them in smaller cells, r²SCAN in VASP differed by 0.012 eV (2%) on average, and by at most 0.035 eV (9%). On 27 in Al, Nb and Ta it differed by 0.029 eV (4%) on average, and most for Fe, whose moments differed too: by 0.12 eV (14%) in Ta, and by 0.23 eV in Nb, where our DFT code found no binding. In 58 tests of r²SCAN, PBEsol and RPBE on small cells, these settings gave forces within 0.5% of those at 600 eV with the default cores.", "doubts": ["Some of these results are doubtful; see the notes after them."], "binding_energy_eV": {"PBEsol": -0.06, "r²SCAN": -0.04, "RPBE": -0.02}, "agreement": "At least one is within 0.03 eV of zero, so the sign is unsure. They span 0.04 eV, or 100% of their mean size.", "by_place": {"about": "PBEsol's binding at each unlike place that it relaxed, on the relaxations' mesh, plus the finer meshes' change of the best place's binding. So the other rows can be 0.1 eV off.", "columns": ["x from the core's middle (Å)", "y", "the clean site's volume (% over the crystal's)", "nearest atoms", "binding (eV)"], "rows": [[-3.1, -1.0, -1.6, "11 Pt at 2.59–2.75 Å", -0.06], [7.8, -12.2, -0.1, "12 Pt at 2.72–2.76 Å", -0.01, "between the dislocations"], [3.5, -1.0, -1.5, "11 Pt at 2.60–2.75 Å", -0.06], [2.2, -1.0, -1.5, "11 Pt at 2.59–2.76 Å", -0.06], [-0.5, 1.4, 8.3, "12 Pt at 2.64–2.98 Å", -0.29]]}, "structures_in_PBEsol": {"about": "Of the main states. Atoms are given in Å from the guest, with z along the line, and at the core y normal to {111}. The crystal's nearest neighbours are 2.77 Å apart. A Löwdin charge depends on its basis, and suits only a comparison of the two places.", "clean_core": {"atoms_unlike_the_crystal's_by_common_neighbour_analysis_in_4.80_ang_of_line": {"hcp": 6, "other": 8}}, "at_the_core": {"ang_from_the_core's_middle": 3.2, "side": "the extra half-plane's (compressed)", "clean_site's_Voronoi_volume_percent_over_the_crystal's": -1.6, "nearest_atoms": "11 Pt at 2.59–2.75 Å", "ang_off_its_site": 0.07, "host_atoms_that_moved_over_0.3_bonds": 0, "Lowdin_charge_e": 0.17, "moment_added_to_the_cell_muB": 0.0, "atoms": ["Os 0.00 0.00 0.00", "Pt 2.59 0.09 -0.07", "Pt -2.60 0.22 0.07", "Pt -0.57 2.34 1.10", "Pt 1.32 0.08 2.32", "Pt -1.42 -2.13 -0.74", "Pt -1.30 0.14 -2.34", "Pt 1.27 -2.25 -0.76", "Pt 0.93 2.30 -1.14", "Pt -1.29 0.11 2.41", "Pt 1.30 0.02 -2.42", "Pt -0.07 -2.22 1.63", "Pt -2.12 2.49 -1.37", "Pt 2.59 2.36 1.33", "Pt 2.62 -2.28 1.63", "Pt -2.79 -2.12 1.67", "Pt -0.09 -2.25 -3.17"]}, "in_the_perfect_crystal": {"nearest_atoms": "12 Pt at 2.73–2.74 Å", "ang_off_its_site": 0.01, "host_atoms_that_moved_over_0.3_bonds": 0, "Lowdin_charge_e": 0.18, "moment_added_to_the_cell_muB": 0.0, "atoms": ["Os 0.00 0.00 0.00", "Pt 0.00 2.23 -1.58", "Pt 0.00 -2.23 1.58", "Pt -1.37 -2.23 -0.79", "Pt 1.37 2.23 0.79", "Pt 1.37 -2.23 -0.79", "Pt 2.74 0.00 0.00", "Pt -1.37 2.23 0.79", "Pt -2.74 0.00 0.00", "Pt 1.37 0.00 2.37", "Pt -1.37 0.00 2.37", "Pt 1.37 0.00 -2.37", "Pt -1.37 0.00 -2.37", "Pt 2.78 2.27 -1.60", "Pt -2.78 2.27 -1.60", "Pt 2.78 -2.27 1.61", "Pt -2.78 -2.27 1.61", "Pt 0.00 -2.27 -3.22", "Pt 0.00 2.27 3.22"]}}, "notes_on_the_results": {"doubts": ["The defect is hardly bound or is repelled, so the value is only that of the best place tried, 3 Å from the core's middle, and would tend to zero farther out."]}, "run_times": ["PBEsol relaxation of the host alone in the dipole's cell, with a search for lower electronic states, in our DFT code (744 atoms): 290 s on one H100.", "a search of a defect's sites and shapes, with the learned potential PET-MAD, 2 runs (288 to 744 atoms): 108 to 305 s each on 16 vCPUs (AMD EPYC 9755).", "PBEsol relaxation of the defect in the dipole's cell, with a search for lower electronic states, in our DFT code, 5 runs (744 atoms): 244 to 268 s each on one H100.", "PBEsol single point of the host alone in the dipole's cell, on a finer mesh, in our DFT code (744 atoms): 273 s on one H100.", "PBEsol single point of the defect in the dipole's cell, on a finer mesh, in our DFT code, 3 runs (744 atoms): 266 to 304 s each on one H100.", "r²SCAN single point of the defect in the dipole's cell, with a search for lower electronic states, in our DFT code (744 atoms): 461 s on one H100.", "r²SCAN single point of the host alone in the dipole's cell, with a search for lower electronic states, in our DFT code (744 atoms): 395 s on one H100.", "RPBE single point of the defect in the dipole's cell, with a search for lower electronic states, in our DFT code (744 atoms): 231 s on one H100.", "RPBE single point of the host alone in the dipole's cell, with a search for lower electronic states, in our DFT code (744 atoms): 213 s on one H100.", "PBEsol relaxation of the host alone in the perfect supercell, with a search for lower electronic states, in our DFT code (288 atoms): 32 s on one H100.", "PBEsol relaxation of the defect in the perfect supercell, with a search for lower electronic states, in our DFT code (288 atoms): 35 s on one H100.", "PBEsol single point of the host alone in the perfect supercell, on a finer mesh, in our DFT code (288 atoms): 36 s on one H100.", "PBEsol single point of the defect in the perfect supercell, on a finer mesh, in our DFT code (288 atoms): 33 s on one H100.", "r²SCAN single point of the defect in the perfect supercell, with a search for lower electronic states, in our DFT code (288 atoms): 62 s on one H100.", "r²SCAN single point of the host alone in the perfect supercell, with a search for lower electronic states, in our DFT code (288 atoms): 52 s on one H100.", "RPBE single point of the defect in the perfect supercell, with a search for lower electronic states, in our DFT code (288 atoms): 32 s on one H100.", "RPBE single point of the host alone in the perfect supercell, with a search for lower electronic states, in our DFT code (288 atoms): 32 s on one H100."]}